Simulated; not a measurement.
{"series": "Pairs of vanadium on a site of Si with a defect between the sites in 4H-SiC, at the charge 0", "what_changes": "the partner", "about": "These values are gathered from the members' own records, and the series may have further members that aren't given here. A pair of members is compared in the methods that have both. The methods disagree on it if two put it in opposite orders, each by more than any stated margin, and it's otherwise too close to tell if one is within that margin. Signs are counted likewise. A percentage is null where the mean size is within the margin. Agreement between methods doesn't show that they're right.", "quantities": [{"quantity": "the relaxation volume, in Å³", "methods_and_checks": ["Plane-wave PAW DFT, from supercells' stresses, with each method on its own lattice. Against measurements, and as a share of their mean size, HSE06 missed the volumes of 12 dopants in Si, Ge, GaAs and diamond by 20% on average, the pressure shifts of 16 levels in Si, Ge, GaAs and InP by 19%, and the traceless dipoles of 6 defects in Si and diamond by 26%, with every clear sign right. Most of those levels' shifts are largely the band's own. No other host was checked, and so no oxide or nitride."], "members": [{"member": "an interstitial C", "HSE06": 13.6, "DD-r²SCAN": 13.8, "r²SCAN": 14.0}, {"member": "an interstitial F", "HSE06": 10.2, "DD-r²SCAN": 10.4, "r²SCAN": 10.7}, {"member": "an interstitial H", "HSE06": 7.9, "DD-r²SCAN": 8.1, "r²SCAN": 7.9}], "agreement": {"margin": 0.7, "all methods": {"on_each_member's_sign": {"agree": 3, "disagree": 0}, "on_each_pair's_order": {"agree": 3, "disagree": 0}}, "DD-r²SCAN against HSE06": {"on_each_member's_sign": {"agree": 3, "disagree": 0}, "on_each_pair's_order": {"agree": 3, "disagree": 0}, "mean_difference": 0.2, "mean_absolute_difference_as_percent_of_the_mean_size": 1.9, "mean_absolute_difference_in_changes_between_members_as_percent_of_their_mean_size": 0.0}, "r²SCAN against HSE06": {"on_each_member's_sign": {"agree": 3, "disagree": 0}, "on_each_pair's_order": {"agree": 3, "disagree": 0}, "mean_difference": 0.3, "mean_absolute_difference_as_percent_of_the_mean_size": 2.8, "mean_absolute_difference_in_changes_between_members_as_percent_of_their_mean_size": 8.8}}}]}